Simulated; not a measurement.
{"formula": "Ce4PAt5", "space_group": "C2/m", "property": "relaxed structure and formation energy", "method": {"name": "r²SCAN+rVV10", "program": "dft", "known_error": "On compounds with a large volume per atom in our tests, it missed measured formation enthalpies by 0.06 eV per atom and volumes by 1.7% on average. Its competing phases and elements may have used any of our builds. Put on one zero, their energies agreed within 0.13 meV per atom in nine of ten, but about one magnetic run in fifty ended in another state."}, "notes": ["A learned potential took the relaxation's first steps, and DFT finished it. No distortion of lower symmetry was looked for, except any that an order of spins or orbitals brings, so the crystal may be unstable against one.", "The hull is built from a list of measured and predicted phases of these elements, in the same method. Most of those were relaxed by a learned potential and then loosely by DFT, which in a few left the potential's cell as it was.", "The states at the Fermi level are averaged over about 0.1 eV.", "A label such as Ce1 counts that element's sites, in the structure's order.", "Our list of phases has no other structure of this formula, so none was compared.", "Nearly all the compounds of At from which the hull is built are copies of like elements' compounds, so a missing competing phase is likelier than usual.", "r²SCAN leaves the 4f electron of trivalent Ce at the Fermi level, which can make an insulator a metal. A partly filled 4f shell has several states in r²SCAN, and a calculation can end in one that is up to 0.1 eV per atom above the lowest. Spin–orbit coupling, left out unless a result names it, is strong in At. In our r²SCAN tests it raised four astatides' formation energies by 0.2 eV per At atom, lowered KAtF₄'s by as much, and narrowed the astatides' gaps by up to 0.9 eV.", "Astatine has no stable isotope, so this crystal is radioactive.", "r²SCAN+rVV10 can give a metal moments that are too large, or that the real one lacks, and can choose the wrong order.", "The moment on Ce is the spin alone, without the orbital moment, which opposes the spin and is usually larger."], "caution": "Some of these results are doubtful; see the notes after them.", "structure": {"cell": {"a": 19.739, "b": 4.285, "c": 9.185, "beta": 103.42}, "sites": [["Ce", "4i", 0.1458, 0, 0.0719], ["Ce", "4i", 0.5001, 0, 0.206], ["P", "2a", 0, 0, 0], ["At", "2c", 0, 0, 0.5], ["At", "4i", 0.3282, 0, 0.1895], ["At", "4i", 0.3303, 0, 0.6481]], "relaxed_in": "r²SCAN+rVV10", "before_relaxation": {"source": "a guess, made by putting other elements into another crystal's structure, with its cell estimated from like compounds, by learned potentials and a fit to DFT's volumes", "space_group": "C2/m", "cell": {"a": 20.421, "b": 4.358, "c": 9.433, "beta": 102.74}, "sites": [["Ce", "4i", 0.1458, 0, 0.0731], ["Ce", "4i", 0.4978, 0, 0.2075], ["P", "2a", 0, 0, 0], ["At", "2c", 0, 0, 0.5], ["At", "4i", 0.3274, 0, 0.1816], ["At", "4i", 0.3354, 0, 0.6558]]}}, "values": {"formation_energy_eV_per_atom": -1.371, "energy_above_hull_meV_per_atom": 0, "band_gap_eV": 0.0, "states_at_fermi_level_per_eV_per_atom": 0.34, "unenhanced_sommerfeld_coefficient_mJ_per_K2_per_mol_of_atoms": 0.8, "density_g_per_cm3": 7.21, "volume_Å3_per_atom": 37.78, "magnetic_order": "antiferromagnetic", "kind_of_order_is_decided_in_this_method": false, "net_moment_μB_per_formula_unit": 0.0, "dimensions_of_bonding": 3, "is_polar": false, "nearest_neighbours_Å": {"Ce–P": 2.8, "Ce–At": 3.3}, "neighbours": {"Ce1": "1 P at 2.80 Å and 5 At (2 at 3.30, 2 at 3.35 and 1 at 3.51 Å) [CePAt₅ octahedron, angles 79 to 99°]", "Ce2": "2 P at 2.86 Å (97° apart), 4 At (1 at 3.31, 1 at 3.36 and 2 at 3.45 Å) and 1 Ce at 3.78 Å [CeP₂At₄ octahedron, angles 77 to 97°]", "P": "6 Ce (2 at 2.80 and 4 at 2.86 Å)", "At1": "4 Ce at 3.45 Å", "At2": "4 Ce (2 at 3.35, 1 at 3.36 and 1 at 3.51 Å)", "At3": "3 Ce (2 at 3.30 and 1 at 3.31 Å)"}, "lowest_mixture_of_other_formulas": [{"formula": "Ce3PAt3", "space_group": "I4_132", "share_of_atoms": 0.7, "formation_energy_eV_per_atom": -1.39, "structure_is_by_analogy": true}, {"formula": "CeAt2", "space_group": "I4/mmm", "share_of_atoms": 0.3, "formation_energy_eV_per_atom": -1.29, "structure_is_by_analogy": true}], "energy_above_that_mixture_meV_per_atom": -12}, "notes_on_the_results": {"notes": ["The formation energy is relative to fcc Ce, black P (measured enthalpies usually start from red P or else from white P, which lies higher) and solid At₂ (a calculated form, as the solid has never been made).", "The relaxed crystal is itself among the listed phases, one built by analogy with a form of Ce₄PI₅.", "The magnetic order is undecided, since the lowest states are too close to rank with confidence.", "A further run with spin–orbit coupling didn't finish."]}, "run_times": {"relaxation_and_ground_state": ["The learned potential PET-MAD, first guess at the structure, which DFT may not use (10 atoms): 16 s on 4 vCPUs (Intel Xeon).", "r²SCAN+rVV10 single point, 2 runs (10 atoms): 1.7 min (96 k-points, light settings) and 3.2 min (24 k-points, spin-polarised) on 4 vCPUs (AMD EPYC).", "r²SCAN+rVV10 single point, 30 runs (spin-polarised, light settings): from 49 s (10 atoms, 108 k-points) to 39 min (20 atoms, 48 k-points) on 16 vCPUs, summing to 3.0 h.", "r²SCAN+rVV10 single point (40 atoms, 36 k-points, spin-polarised, light settings): 70 min on 32 vCPUs (AMD EPYC).", "r²SCAN+rVV10 relaxation, 3 runs (10 atoms, spin-polarised): from 14 min (108 k-points, 21 steps) to 22 min (288 k-points, 7 steps) on 16 vCPUs (Intel Xeon), summing to 57 min.", "r²SCAN+rVV10 relaxation, 5 runs (20 atoms, spin-polarised): from 70 min (36 k-points, 9 steps) to 4.3 h (144 k-points, 6 steps) on 32 vCPUs, summing to 14 h.", "r²SCAN+rVV10 single point, with its SCF unconverged, 2 runs (spin-polarised, light settings): 10 min (20 atoms, 48 k-points) and 48 min (40 atoms, 36 k-points) on 16 vCPUs (Intel Xeon).", "r²SCAN+rVV10 single point, with its SCF unconverged, 2 runs (40 atoms, 72 k-points, spin-polarised): 47 to 87 min each on 32 vCPUs (Intel Xeon).", "r²SCAN+rVV10 relaxation, with its SCF unconverged, 8 runs (spin-polarised): from 5.2 min (20 atoms, 36 k-points) to 50 min (20 atoms, 144 k-points) on 16 vCPUs, summing to 3.0 h.", "r²SCAN+rVV10 relaxation, unfinished (40 atoms, 24 k-points, spin-polarised): 5.0 h on 32 vCPUs (Intel Xeon).", "r²SCAN+rVV10 single point, out of memory (40 atoms, 72 k-points, spin-polarised): 5 s on 32 vCPUs (Intel Xeon).", "r²SCAN+rVV10 relaxation, out of memory (20 atoms, 144 k-points, spin-polarised): 14 s on 32 vCPUs (Intel Xeon).", "r²SCAN+rVV10 single point with band energies, with its SCF unconverged, 2 runs (20 atoms, 144 k-points, bands at 189 k-points, spin-polarised): 26 to 48 min each on 16 vCPUs (Intel Xeon).", "r²SCAN+rVV10 single point with band energies (20 atoms, 144 k-points, bands at 189 k-points, spin-polarised): 1.8 h on 32 vCPUs (Intel Xeon).", "r²SCAN+rVV10 single point with density of states (20 atoms, 36 k-points, 288-point k-mesh for the density of states, spin-polarised): 46 min on 16 vCPUs (Intel Xeon).", "r²SCAN+rVV10+SOC single point with density of states, with its SCF unconverged, 2 runs (20 atoms, 36 k-points, 288-point k-mesh for the density of states): 2.9 to 4.4 h each on 16 vCPUs.", "r²SCAN+rVV10+SOC single point with density of states, out of memory (20 atoms, 36 k-points, 288-point k-mesh for the density of states): 2 s on 32 vCPUs (Intel Xeon).", "Together these used 1039 vCPU-hours."]}}